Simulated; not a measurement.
{"material": "P2₁/c Pb₂O₃(100) on I4mm BaSrTi₂O₆(100) [perovskite (110)]", "family": "junctions of semiconductors and insulators", "design": {"substrate": "BaSrTi2O6", "film": "Pb2O3", "fit": 1}, "method": "One abrupt interface between two stoichiometric slabs in vacuum, at 0 K, with the film strained to the substrate. Indices are on the axes of each space group's standard setting. Each crystal was relaxed beforehand in r²SCAN+rVV10 in VASP. The learned potential PET-MAD ranked its faces and endings, and with D3 chose the arrangement, and but for magnetic metals and some other magnets set the film's thinning and inner displacements and each slab's far face, which DFT holds as they are. r²SCAN+rVV10 in our DFT code (PAW, 480 eV, dipole correction) relaxed up to 6 Å on each side of the interface, and the same atoms of each slab alone, for up to three pairs of endings. The values are those of the pair with the highest work of separation less the cost of its two cuts, which is the potential's less what the bare slabs gain in DFT. Band edges are those of the unstrained bulk crystals in HSE06, plus any spin–orbit shift from r²SCAN in VASP, lined up by the atoms' potentials in each slab's middle, and followed to the interface along any field there.", "check_against_measurements": {"summary": "The valence offsets were compared with published measurements on 103 pairs, whatever face was measured, and the conduction offsets on 40, many of them derived from measured gaps. They were 0.91 and 0.93 eV off (root mean square). Half of the valence offsets were within 0.38 eV, but 19 missed by over 1 eV, and the worst by 3.9 eV. Sorted afterwards, those with a face that is said to be made neutral by a partly filled plane, or with a warning of a field, did no better than predicting no change, and those with a gap of over 6 eV were about 1.2 eV off. The work and the dipole are unchecked. About a fifth of the library was added after this comparison: most of its magnets, ordered alloys and semimetals, every crystal of over 24 atoms, and those with Pr, Nd or a noble gas.", "properties": {"valence offset": {"bar": "missed, with a mean error in a change of 0.92 eV, against a bar of 0.35 and 1.76 for predicting no change", "least_change_taken_as_resolved": "0.95 eV"}, "conduction offset": {"bar": "missed, with a mean error in a change of 0.70 eV, against a bar of 0.35 and 1.42 for predicting no change", "least_change_taken_as_resolved": "0.95 eV"}}}, "known_limit": "Our DFT code often warns that a k-mesh, which is shifted off Γ, lacks the crystal's symmetry. For 107 bulk crystals with that warning, the HSE06 gaps were within 0.1 eV of VASP's. Its effect on the slabs is untested.", "warnings": ["BaSrTi₂O₆ is a small ordered cell, which stands for a crystal whose mixed atoms are usually disordered. Its gap and band edges may differ from a random one's by a few tenths of an eV.", "Nothing tests how far the two crystals would react in time, or whether this interface could be grown. Other faces, endings or oxygen contents can give very different values."], "caution": "Some of these results are doubtful; see the notes after them.", "substrate": {"formula": "BaSrTi2O6", "space_group": "I4mm", "lattice_lengths_A": [5.577, 5.577, 7.928], "face": "(100)", "cells_in_the_ending": 1, "outer_planes_before_relaxing": "O₂, BaSrTi₂O₂ at 1.4 Å, O₄ at 2.8 Å (the cut goes through a plane of O₄, and leaves it partly filled, with O₂)", "on_the_relaxed_bare_face": "each element's outermost atom lies at a depth of 0.0 Å for O, 0.9 Å for Ba, 1.1 Å for Sr and 1.2 Å for Ti", "hse06_gap_eV": 3.31, "r2scan_rvv10_gap_without_spin_orbit_coupling_eV": 2.23, "spin_orbit_coupling_included": true, "bare_ionisation_energy_eV": 7.02, "bare_electron_affinity_eV": 3.72}, "film": {"formula": "Pb2O3", "space_group": "P2_1/c", "lattice_lengths_A": [7.562, 5.659, 7.824], "face": "(100)", "cells_in_the_ending": 1, "outer_planes_before_relaxing": "Pb₂O₂, O₂ at 1.4 Å, Pb₂O₂ at 2.2 Å", "on_the_relaxed_bare_face": "each element's outermost atom lies at a depth of 0.0 Å for Pb and 0.1 Å for O", "note": "The lattice lengths are the unstrained crystal's, and the bare levels the strained film's.", "hse06_gap_eV": 1.99, "r2scan_rvv10_gap_without_spin_orbit_coupling_eV": 1.41, "spin_orbit_coupling_included": true, "bare_ionisation_energy_eV": 6.06, "bare_electron_affinity_eV": 4.07}, "fit": "1 cell of Pb₂O₃(100) on 1 of BaSrTi₂O₆(100), with [010] along [010], in 44.2 Å² and 150 atoms; the film is strained by +1.3% and −1.4% in the plane and +0.4% along its normal", "values": {"valence_offset_eV": 1.2, "conduction_offset_eV": -0.11, "work_of_separation_J_per_m2": 0.89, "shortest_distance_across_A": 2.48, "interface_dipole_eV": 0.25, "alignment": "between types I and II, as the two conduction edges are nearly level"}, "standard_errors": {}, "definitions": {"valence_offset_eV": "The film's valence edge less the substrate's.", "conduction_offset_eV": "The film's conduction edge less the substrate's.", "work_of_separation_J_per_m2": "The energy to part the interface into two relaxed slabs, with the film still strained.", "shortest_distance_across_A": "The shortest distance between an atom of the substrate and one of the film.", "interface_dipole_eV": "How far joining raises the film's levels against the substrate's, from where a common vacuum level puts them."}, "search": ["the learned potential PET-MAD, with D3's dispersion, relaxed 32 placings, and has a work of separation of 0.94 J/m² for this one", "BaSrTi₂O₆ ends, before relaxing and in one cell of its face, in O₂, BaSrTi₂O₂ at 1.4 Å, O₄ at 2.8 Å (the cut goes through a plane of O₄, and leaves it partly filled, with O₂)", "Pb₂O₃ ends, before relaxing and in one cell of its face, in Pb₂O₂, O₂ at 1.4 Å, Pb₂O₂ at 2.2 Å", "BaSrTi₂O₆'s indices are on its ordered cell's axes, and its (100) is the (110) face of its parent perovskite"], "other_endings": [], "bonding": "shortest distance across 2.48 Å (Pb–O, the film's atom first); contacts within 1.17 times their covalent radii and 0.7 Å of both atoms' shortest: O–Sr 2.3 per nm² at 2.55 Å, O–Ba 2.3 per nm² at 2.68 Å", "structure": {"cell_A": [[5.577, 0.0, 0.0], [0.0, 7.928, 0.0], [0.0, 0.0, 60.48]], "symbols": "O O Ba Sr Ti Ti O O O O O O Ba Sr Ti Ti O O O O O O Ba Sr Ti Ti O O O O O O Ba Sr Ti Ti O O O O O O Ba Sr Ti Ti O O O O O O Ba Sr Ti Ti O O O O O O Ba Sr Ti Ti O O O O Pb Pb O O O O Pb Pb O O O O Pb Pb O O O O Pb Pb Pb Pb O O O O Pb Pb O O O O Pb Pb O O O O Pb Pb Pb Pb O O O O Pb Pb O O O O Pb Pb O O O O Pb Pb Pb Pb O O O O Pb Pb O O O O Pb Pb O O O O Pb Pb", "substrate_atoms": 70, "positions_from_the_learned_potential_A": [[1.21, 2.05, 6.83], [4.34, 5.78, 6.82], [5.57, 7.88, 7.75], [5.55, 3.92, 8.0], [3.04, 5.9, 7.99], [2.51, 1.96, 7.99], [2.77, 7.87, 7.87], [2.8, 3.89, 7.98], [4.06, 5.95, 9.48], [1.21, 5.86, 9.18], [1.5, 1.87, 9.47], [4.34, 1.91, 9.2], [2.77, 3.93, 10.75], [2.8, 7.92, 10.74], [5.52, 1.98, 10.71], [0.05, 5.98, 10.71], [5.57, 3.87, 10.71], [0.02, 7.84, 10.72], [1.4, 1.91, 12.11], [4.18, 1.91, 12.11], [4.19, 5.87, 12.12], [1.39, 5.87, 12.12], [0.0, 7.89, 13.51], [0.0, 3.95, 13.51], [2.79, 5.95, 13.51], [2.79, 1.98, 13.51], [2.79, 7.84, 13.51], [2.79, 3.88, 13.51], [4.19, 5.87, 14.9], [1.39, 5.87, 14.9], [1.4, 1.91, 14.91], [4.18, 1.91, 14.91], [2.79, 3.93, 16.3], [2.79, 7.92, 16.3], [0.0, 1.98, 16.3], [0.0, 5.95, 16.3], [0.0, 3.88, 16.3], [0.0, 7.84, 16.3], [1.4, 1.91, 17.69], [4.18, 1.91, 17.69], [4.19, 5.87, 17.7], [1.39, 5.87, 17.7], [0.0, 7.89, 19.09], [0.0, 3.95, 19.09], [2.79, 5.95, 19.09], [2.79, 1.98, 19.09], [2.79, 7.84, 19.09], [2.79, 3.88, 19.09], [4.14, 5.9, 20.56], [1.36, 5.87, 20.4], [1.45, 1.87, 20.56], [4.21, 1.92, 20.41], [2.81, 3.93, 21.81], [2.79, 7.92, 21.78], [0.06, 2.02, 21.92], [5.53, 5.99, 21.92], [0.02, 3.86, 21.81], [5.56, 7.83, 21.9], [1.16, 1.95, 23.5], [4.05, 1.88, 23.05], [4.45, 5.8, 23.51], [1.56, 5.94, 23.04], [0.01, 7.85, 25.06], [0.06, 3.86, 25.09], [2.65, 5.93, 24.45], [2.97, 1.98, 24.47], [2.81, 7.85, 24.52], [2.79, 3.89, 24.56], [1.54, 5.81, 25.82], [4.08, 1.95, 25.84], [0.07, 5.31, 53.66], [5.51, 1.35, 53.65], [3.67, 6.24, 53.55], [1.9, 2.27, 53.54], [0.83, 7.43, 52.45], [4.75, 3.46, 52.45], [2.77, 2.73, 51.76], [2.81, 6.69, 51.76], [3.92, 0.76, 51.62], [1.66, 4.72, 51.61], [4.55, 5.99, 50.51], [1.03, 2.02, 50.51], [5.55, 3.98, 50.43], [0.03, 0.02, 50.43], [1.96, 7.19, 49.8], [3.61, 3.22, 49.8], [4.9, 0.41, 48.48], [0.68, 4.37, 48.48], [2.72, 1.05, 48.34], [2.86, 5.02, 48.34], [0.07, 2.73, 46.8], [5.51, 6.7, 46.8], [3.47, 3.38, 46.66], [2.1, 7.34, 46.66], [0.88, 4.52, 45.42], [4.69, 0.55, 45.42], [2.81, 7.65, 44.69], [2.77, 3.68, 44.69], [3.8, 5.67, 44.54], [1.78, 1.7, 44.54], [4.57, 3.05, 43.62], [1.01, 7.01, 43.62], [5.55, 1.06, 43.47], [0.02, 5.03, 43.47], [1.9, 4.2, 42.74], [3.67, 0.23, 42.74], [4.9, 5.34, 41.5], [0.68, 1.37, 41.49], [2.72, 5.98, 41.36], [2.86, 2.02, 41.36], [0.07, 7.66, 39.82], [5.51, 3.7, 39.82], [3.47, 0.38, 39.67], [2.1, 4.34, 39.68], [0.88, 1.52, 38.44], [4.69, 5.48, 38.44], [2.81, 4.65, 37.71], [2.77, 0.69, 37.71], [3.8, 2.67, 37.55], [1.78, 6.63, 37.55], [4.57, 0.05, 36.63], [1.01, 4.01, 36.63], [5.55, 5.99, 36.48], [0.02, 2.03, 36.48], [1.9, 1.2, 35.75], [3.67, 5.16, 35.75], [4.9, 2.34, 34.51], [0.68, 6.3, 34.51], [2.72, 2.98, 34.37], [2.86, 6.95, 34.37], [0.07, 4.66, 32.84], [5.51, 0.7, 32.83], [3.47, 5.31, 32.69], [2.1, 1.35, 32.69], [0.86, 6.47, 31.41], [4.74, 2.5, 31.4], [2.82, 1.71, 30.76], [2.77, 5.67, 30.75], [3.8, 7.62, 30.56], [1.79, 3.66, 30.51], [4.55, 4.96, 29.63], [1.06, 1.01, 29.6], [0.01, 2.98, 29.38], [5.57, 6.95, 29.42], [1.93, 6.14, 28.79], [3.67, 2.14, 28.79], [4.75, 7.32, 27.52], [0.79, 3.37, 27.45], [2.8, 0.44, 27.54], [2.76, 4.42, 27.5]], "relaxed_positions_A": [[1.21, 2.05, 6.83], [4.34, 5.78, 6.82], [5.57, 7.88, 7.75], [5.55, 3.92, 8.0], [3.04, 5.9, 7.99], [2.51, 1.96, 7.99], [2.77, 7.87, 7.87], [2.8, 3.89, 7.98], [4.06, 5.95, 9.48], [1.21, 5.86, 9.18], [1.5, 1.87, 9.47], [4.34, 1.91, 9.2], [2.77, 3.93, 10.75], [2.8, 7.92, 10.74], [5.52, 1.98, 10.71], [0.05, 5.98, 10.71], [5.57, 3.87, 10.71], [0.02, 7.84, 10.72], [1.4, 1.91, 12.11], [4.18, 1.91, 12.11], [4.19, 5.87, 12.12], [1.39, 5.87, 12.12], [0.0, 7.89, 13.51], [0.0, 3.95, 13.51], [2.79, 5.95, 13.51], [2.79, 1.98, 13.51], [2.79, 7.84, 13.51], [2.79, 3.88, 13.51], [4.19, 5.87, 14.9], [1.39, 5.87, 14.9], [1.4, 1.91, 14.91], [4.18, 1.91, 14.91], [2.79, 3.93, 16.3], [2.79, 7.92, 16.3], [0.0, 1.98, 16.3], [0.0, 5.95, 16.3], [0.0, 3.88, 16.3], [0.0, 7.84, 16.3], [1.4, 1.91, 17.69], [4.18, 1.91, 17.69], [4.19, 5.87, 17.7], [1.39, 5.87, 17.7], [0.0, 7.89, 19.09], [0.0, 3.95, 19.09], [2.79, 5.95, 19.09], [2.79, 1.98, 19.09], [2.79, 7.84, 19.09], [2.79, 3.88, 19.09], [4.14, 5.9, 20.56], [1.36, 5.87, 20.41], [1.45, 1.87, 20.57], [4.21, 1.92, 20.42], [2.81, 3.93, 21.81], [2.79, 7.92, 21.79], [0.05, 2.02, 21.91], [5.54, 5.98, 21.91], [0.02, 3.86, 21.82], [5.56, 7.83, 21.9], [1.16, 1.95, 23.5], [4.05, 1.88, 23.06], [4.46, 5.79, 23.52], [1.57, 5.94, 23.04], [0.01, 7.84, 25.04], [0.04, 3.86, 25.06], [2.66, 5.93, 24.45], [2.96, 1.97, 24.47], [2.82, 7.85, 24.53], [2.79, 3.89, 24.57], [1.52, 5.81, 25.82], [4.07, 1.94, 25.85], [0.07, 5.3, 53.62], [5.51, 1.34, 53.62], [3.67, 6.23, 53.51], [1.9, 2.27, 53.51], [0.83, 7.42, 52.41], [4.75, 3.46, 52.41], [2.77, 2.72, 51.72], [2.81, 6.68, 51.72], [3.92, 0.75, 51.58], [1.66, 4.72, 51.58], [4.55, 5.98, 50.48], [1.03, 2.02, 50.47], [5.55, 3.98, 50.39], [0.03, 0.01, 50.39], [1.96, 7.18, 49.76], [3.61, 3.22, 49.76], [4.9, 0.4, 48.44], [0.68, 4.36, 48.44], [2.72, 1.05, 48.3], [2.86, 5.01, 48.3], [0.07, 2.72, 46.77], [5.51, 6.69, 46.77], [3.47, 3.37, 46.62], [2.1, 7.34, 46.63], [0.89, 4.51, 45.38], [4.69, 0.55, 45.38], [2.81, 7.64, 44.66], [2.77, 3.68, 44.65], [3.8, 5.66, 44.5], [1.78, 1.7, 44.5], [4.57, 3.04, 43.58], [1.01, 7.0, 43.58], [5.55, 1.06, 43.43], [0.02, 5.02, 43.43], [1.9, 4.19, 42.7], [3.67, 0.23, 42.7], [4.9, 5.33, 41.46], [0.68, 1.37, 41.46], [2.72, 5.97, 41.32], [2.86, 2.01, 41.32], [0.07, 7.65, 39.78], [5.51, 3.69, 39.78], [3.47, 0.37, 39.64], [2.1, 4.34, 39.64], [0.89, 1.51, 38.4], [4.69, 5.48, 38.4], [2.81, 4.64, 37.67], [2.77, 0.68, 37.67], [3.8, 2.66, 37.52], [1.78, 6.63, 37.52], [4.57, 0.04, 36.6], [1.01, 4.01, 36.6], [5.55, 5.99, 36.44], [0.02, 2.02, 36.44], [1.9, 1.19, 35.72], [3.67, 5.15, 35.72], [4.9, 2.33, 34.47], [0.68, 6.29, 34.47], [2.72, 2.98, 34.33], [2.86, 6.94, 34.33], [0.07, 4.65, 32.8], [5.51, 0.69, 32.8], [3.47, 5.3, 32.65], [2.1, 1.34, 32.66], [0.85, 6.47, 31.39], [4.75, 2.5, 31.38], [2.83, 1.71, 30.73], [2.76, 5.67, 30.72], [3.8, 7.62, 30.55], [1.78, 3.66, 30.52], [4.56, 4.97, 29.61], [1.05, 1.01, 29.58], [0.01, 2.99, 29.36], [5.58, 6.95, 29.4], [1.93, 6.13, 28.77], [3.66, 2.15, 28.78], [4.73, 7.31, 27.52], [0.82, 3.36, 27.44], [2.8, 0.46, 27.51], [2.77, 4.43, 27.47]], "largest_force_eV_per_A": 0.033}, "notes_on_the_results": {"warnings": ["BaSrTi₂O₆'s bare levels, and so the dipole, are those of its partly filled plane, and may be far from a real surface's. So may the line-up, where the crystals hardly bond."]}, "run_times": ["structure search with the learned potential PET-MAD and D3 (150 atoms): 392 s on 16 vCPUs (Intel Xeon).", "r²SCAN+rVV10 potentials and edges of a bulk crystal in our DFT code, 2 runs (10 to 20 atoms): 10 to 25 s each on 16 vCPUs (AMD EPYC, Intel Xeon).", "HSE06 band edges of a bulk crystal in our DFT code (10 atoms): 11 s on 16 vCPUs (AMD EPYC).", "HSE06 band edges of a bulk crystal in our DFT code (20 atoms): 13 s on 60 vCPUs (AMD EPYC).", "r²SCAN+rVV10 relaxation of a slab in our DFT code, 3 runs (70 to 150 atoms): 66 to 622 s each on 16 vCPUs (Intel Xeon).", "r²SCAN+rVV10 single point of a slab in our DFT code, 3 runs (70 to 150 atoms): 61 to 319 s each on 16 vCPUs (Intel Xeon)."]}